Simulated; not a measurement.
{"formula": "Lu3NbO7", "space_group": "P-1", "property": "lattice thermal conductivity", "of": {"temperature_K": 300}, "method": {"name": "harmonic phonons by finite displacements in r²SCAN", "program": "Our DFT code for the forces and phonopy 4.13 for the interpolation, with our own scripts for the force constants and sums", "known_error": "In our tests of r²SCAN, 11 of 136 crystals with a measured structure had an imaginary mode, and in 7 crystals whose lowest mode was at 20i to 73i cm⁻¹, VASP's lay within 9 cm⁻¹ of it."}, "notes": ["Wavevectors q are in the reciprocal axes of the conventional cell.", "The remaining notes are on the crystal's structure and ground state.", "In a wide-gap oxide of Ti, V, Nb, Ta, Mo or W, the gap in r²SCAN is typically 0 to 15% below the measured edge of absorption, by our tests."], "values": {"conductivity_W_per_m_K": null}, "structure": {"cell": {"a": 6.228, "b": 6.35, "c": 7.438, "alpha": 73.33, "beta": 89.55, "gamma": 82.2}, "sites": [["Lu", "2i", 0.2651, 0.4609, 0.3851], ["Lu", "2i", 0.2675, 0.4527, 0.8953], ["Lu", "2i", 0.4539, 0.993, 0.749], ["Nb", "1a", 0, 0, 0], ["Nb", "1b", 0, 0, 0.5], ["O", "2i", 0.0729, 0.6614, 0.1104], ["O", "2i", 0.0789, 0.6765, 0.5447], ["O", "2i", 0.0963, 0.9482, 0.7641], ["O", "2i", 0.2937, 0.0687, 0.0204], ["O", "2i", 0.2948, 0.0742, 0.4467], ["O", "2i", 0.4441, 0.3463, 0.6661], ["O", "2i", 0.4632, 0.36, 0.1592]], "relaxed_in": "r²SCAN", "starting_structure": "a guess, made by putting other elements into another crystal's structure, and relaxing or resizing it with learned potentials"}, "ground_state": {"method": "r²SCAN", "program": "our DFT code", "energy_above_hull_meV_per_atom": 27, "magnetic_order": "none"}, "notes_on_the_results": {"notes": ["No conductivity was calculated, since the Boltzmann equation needs every phonon to be real.", "There are imaginary modes at 3 of the 8 wavevectors that were calculated. The lowest calculated mode is 56i cm⁻¹ at q = (1/2, 1/2, 1/2). It has 51% of its kinetic energy on O and 45% on Lu. O moves furthest. So the crystal would distort at 0 K, unless zero-point motion prevents it. Heat can make such a structure stable, which harmonic phonons can't show."]}, "run_times": {"this_property": ["Our DFT code, r²SCAN single point, 313 runs: from 14 s (22 atoms, 96 k-points) to 85 s (44 atoms, 48 k-points) on 16 vCPUs, summing to 3.2 h.", "Our DFT code, r²SCAN DFPT permittivity and Born charges with their ground state (22 atoms, 36 k-points, further k-points of its own for the field's response): 48 s on 16 vCPUs (AMD EPYC).", "phonopy, phonon spectrum and thermal properties from given force constants (22 atoms): 34 s on 4 vCPUs (Intel Xeon).", "phonopy, phonon density of states from given force constants (22 atoms): 13 s on 4 vCPUs (Intel Xeon).", "Together these used 51 vCPU-hours."]}}